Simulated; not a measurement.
{"property": "binding of a point defect to a dislocation", "host": "W", "host_structure": "bcc", "dislocation": "1/2⟨111⟩ edge dislocation", "burgers_vector": "1/2⟨111⟩, 2.73 Å long", "line": "⟨112⟩", "glide_plane": "{110}", "defect": "Ag in place of W", "series": ["Substitutes for W, and its vacancy, at the 1/2⟨111⟩ edge dislocation in W, by defect", "Ag in place of W at the dislocations of W, by dislocation", "Substitutional Ag at the 1/2⟨111⟩ edge dislocation in bcc elements, by host"], "definition": "The defect's energy in the perfect crystal less that at its best place found at the core, each over the same cell without it, so that a positive value means attraction. The defect is defined by the atoms added and removed, and may take any shape.", "cell": "A periodic cell of 609 atoms, 7.7 Å long along the line, has two straight dislocations of opposite sign. Each lies 24 Å from the nearest other, and the cell was strained to cancel its mean normal stresses across the line, which leaves shear stresses of up to 0.2 GPa. One dislocation takes the defect.", "method": "Plane-wave PAW DFT in our DFT code, at 0 K, with no vibrations or spin–orbit coupling. Every run has a cutoff of 330 eV (the middle of its fade, and below the program's default for many elements), with our DFT code's larger frozen core for W, and Gaussian smearing of 0.25 eV. PBEsol relaxed the structures, at its own lattice. The values in r²SCAN and RPBE are single points on those, scaled to each one's own volume. Each supercell's energy follows our DFT code's search for lower electronic states, magnetic ones included. The reference is a perfect supercell of 216 atoms with the same length along the line. Forces are under 0.02 eV/Å, with the atoms over 11 Å across the line from the defect held, on a 1×1×2 k-mesh that is shifted by a quarter step. Half-shifted meshes of 2×2×8 and 3×3×8 in the two cells, run from the same moments with no new search, change PBEsol's binding by +0.10 eV, which is added to each method's value. They also decide between places within 0.08 eV.", "search": "At the core the learned potential PET-MAD made 48 relaxations, from unlike sites and from random leaps. DFT relaxed 5 structures: the lowest of those and some sites picked for their strain or bonding. The perfect crystal was searched likewise, with 1 in DFT.", "known_errors": "This kind of calculation narrowly missed its check against measurements. r²SCAN gave 9 of 13 bindings within a factor of 1.5 (median error 18%), while H in Al, N in Fe, O in Ta and Ag in Al were 36 to 70% too weak. Differences between like cases had 13 of 16 signs right, but a median error of 53%, where 50% was allowed. That covers only the hosts Al, Fe, Ni, Cu, Ag, Ta and W. In a test with embedded-atom potentials, this cell bound a vacancy 6% more strongly in W and 2% more strongly in Fe than a cell over twice as wide. In 5 DFT repeats, a line at least half as long again changed the binding by 0.015 eV (3%) on average. In 11 random cases, a search twice as wide and from another seed changed none by over 0.03 eV (3%). On nine bindings in Al, Cu, Mo and W, eight of them in smaller cells, r²SCAN in VASP differed by 0.012 eV (2%) on average, and by at most 0.035 eV (9%). On 27 in Al, Nb and Ta it differed by 0.029 eV (4%) on average, and most for Fe, whose moments differed too: by 0.12 eV (14%) in Ta, and by 0.23 eV in Nb, where our DFT code found no binding. In 58 tests of r²SCAN, PBEsol and RPBE on small cells, these settings gave forces within 0.5% of those at 600 eV with the default cores.", "binding_energy_eV": {"PBEsol": 1.23, "r²SCAN": 1.39, "RPBE": 1.31}, "agreement": "All find attraction. They span 0.16 eV, or 12% of their mean size.", "by_place": {"about": "PBEsol's binding at each unlike place that it relaxed, on the relaxations' mesh, plus the finer meshes' change of the best place's binding. So the other rows can be 0.1 eV off.", "columns": ["x from the core's middle (Å)", "y", "the clean site's volume (% over the crystal's)", "nearest atoms", "binding (eV)"], "rows": [[0.3, 1.8, 16.7, "13 W at 2.73–3.39 Å", 1.23], [-0.7, 1.8, 16.0, "12 W at 2.71–3.34 Å", 1.2], [-1.0, -0.6, -2.9, "12 W at 2.54–3.15 Å", 0.82], [-4.7, -14.0, -0.1, "14 W at 2.77–3.15 Å", -0.02, "between the dislocations"], [-0.2, -2.9, -5.0, "14 W at 2.65–3.15 Å", -0.05]]}, "structures_in_PBEsol": {"about": "Of the main states. Atoms are given in Å from the guest, with z along the line, and at the core y normal to {110}. The crystal's nearest neighbours are 2.73 Å apart. A Löwdin charge depends on its basis, and suits only a comparison of the two places.", "clean_core": {"atoms_unlike_the_crystal's_by_common_neighbour_analysis_in_7.73_ang_of_line": {"other": 12}}, "at_the_core": {"ang_from_the_core's_middle": 1.8, "side": "away from the extra half-plane (stretched)", "clean_site's_Voronoi_volume_percent_over_the_crystal's": 16.7, "nearest_atoms": "13 W at 2.73–3.39 Å", "ang_off_its_site": 0.13, "host_atoms_that_moved_over_0.3_bonds": 0, "Lowdin_charge_e": 0.55, "moment_added_to_the_cell_muB": 0.0, "atoms": ["Ag 0.00 0.00 0.00", "W 1.03 2.15 -1.32", "W -1.05 2.14 1.33", "W 0.40 -2.38 1.32", "W -0.46 -2.39 -1.29", "W -1.33 -0.08 -2.64", "W 1.31 -0.08 2.65", "W 1.98 2.13 1.29", "W -2.00 2.13 -1.27", "W 3.25 0.04 0.04", "W -3.28 0.03 -0.03", "W 2.05 -2.33 -1.21", "W -2.11 -2.35 1.23", "W 2.27 0.02 -2.52", "W -2.29 0.01 2.53", "W 2.90 -2.28 1.37", "W -2.95 -2.29 -1.35"]}, "in_the_perfect_crystal": {"nearest_atoms": "14 W at 2.77–3.13 Å", "ang_off_its_site": 0.0, "host_atoms_that_moved_over_0.3_bonds": 0, "Lowdin_charge_e": 0.62, "moment_added_to_the_cell_muB": 0.0, "atoms": ["Ag 0.00 0.00 0.00", "W 0.93 0.00 2.61", "W 0.92 -2.26 -1.31", "W -0.93 2.27 1.30", "W -0.93 0.00 -2.62", "W 2.78 0.00 0.01", "W -0.93 -2.27 1.31", "W -2.78 0.00 -0.01", "W 0.92 2.28 -1.31", "W -1.81 0.00 2.54", "W 1.80 0.01 -2.54", "W -1.81 -2.21 -1.28", "W 1.80 -2.21 1.28", "W 1.80 2.21 1.27", "W -1.81 2.22 -1.28"]}}, "run_times": ["PBEsol relaxation of the host alone in the dipole's cell, with a search for lower electronic states, in our DFT code (609 atoms): 160 s on one H200.", "a search of a defect's sites and shapes, with the learned potential PET-MAD, 2 runs (216 to 609 atoms): 83 to 268 s each on 16 vCPUs (AMD EPYC).", "PBEsol relaxation of the defect in the dipole's cell, with a search for lower electronic states, in our DFT code, 5 runs (609 atoms): 124 to 135 s each on one H100.", "PBEsol single point of the host alone in the dipole's cell, on a finer mesh, in our DFT code (609 atoms): 91 s on one H200.", "PBEsol single point of the defect in the dipole's cell, on a finer mesh, in our DFT code, 2 runs (609 atoms): 89 to 98 s each on one H100.", "r²SCAN single point of the defect in the dipole's cell, with a search for lower electronic states, in our DFT code (609 atoms): 196 s on one H100.", "r²SCAN single point of the host alone in the dipole's cell, with a search for lower electronic states, in our DFT code (609 atoms): 192 s on one H200.", "RPBE single point of the defect in the dipole's cell, with a search for lower electronic states, in our DFT code (609 atoms): 109 s on one H100.", "RPBE single point of the host alone in the dipole's cell, with a search for lower electronic states, in our DFT code (609 atoms): 109 s on one H200.", "PBEsol relaxation of the host alone in the perfect supercell, with a search for lower electronic states, in our DFT code (216 atoms): 879 s on 8 vCPUs (AMD EPYC).", "PBEsol relaxation of the defect in the perfect supercell, with a search for lower electronic states, in our DFT code (216 atoms): 1,257 s on 8 vCPUs (AMD EPYC).", "PBEsol single point of the host alone in the perfect supercell, on a finer mesh, in our DFT code (216 atoms): 26 s on one H200.", "PBEsol single point of the defect in the perfect supercell, on a finer mesh, in our DFT code (216 atoms): 24 s on one H100.", "r²SCAN single point of the defect in the perfect supercell, with a search for lower electronic states, in our DFT code (216 atoms): 2,337 s on 8 vCPUs (AMD EPYC).", "r²SCAN single point of the host alone in the perfect supercell, with a search for lower electronic states, in our DFT code (216 atoms): 1,447 s on 8 vCPUs (AMD EPYC).", "RPBE single point of the defect in the perfect supercell, with a search for lower electronic states, in our DFT code (216 atoms): 1,510 s on 8 vCPUs (AMD EPYC).", "RPBE single point of the host alone in the perfect supercell, with a search for lower electronic states, in our DFT code (216 atoms): 934 s on 8 vCPUs (AMD EPYC)."]}